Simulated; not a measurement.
{"formula": "Cs2LiAg3F12", "space_group": "R-3", "property": "Bader charges", "method": {"name": "r²SCAN, with Bader's analysis of the density", "program": "our DFT code", "known_error": "In our tests on over 100 crystals, our DFT code's and VASP's mean charges of an element differed by 0.01 e in the median, and by about 0.3 e at most, in perchlorates, where our DFT code's match a calculation with all the electrons."}, "notes": ["A Bader charge is not an oxidation state: in a salt it's usually smaller, and in an alloy it also counts how the atoms share the space.", "Our own script averages the atoms' charges, and gives any maximum of the density on a bond between two like atoms of a non-metal or metalloid to those atoms.", "The remaining notes are on the crystal's structure and ground state.", "In our tests on oxides and fluorides of Cu or Ag that is beyond divalent, the gap in r²SCAN was typically 45 to 65% narrower than HSE06's, which may itself be too wide."], "structure": {"cell": {"a": 7.825, "c": 16.87}, "sites": [["Cs", "6c", 0, 0, 0.3684], ["Li", "3a", 0, 0, 0], ["Ag", "9d", 0.5, 0, 0.5], ["F", "18f", 0.0278, 0.2267, 0.9318], ["F", "18f", 0.0671, 0.5872, 0.8888]], "relaxed_in": "r²SCAN", "starting_structure": "a guess, made by putting other elements into another crystal's structure, and relaxing or resizing it with learned potentials"}, "values": {"mean_charges_e": {"Cs": 0.95, "Li": 0.93, "Ag": 1.53, "F": -0.62}, "mean_basin_volumes_Å3": {"Cs": 35.8, "Li": 3.0, "Ag": 14.0, "F": 15.1}}, "ground_state": {"method": "r²SCAN", "program": "our DFT code", "energy_above_hull_meV_per_atom": 0, "magnetic_order": "none"}, "run_times": {"this_property": ["Our DFT code, r²SCAN single point with Bader charges (18 atoms, 5×5×5 k-mesh): 36 s on 4 vCPUs (Intel Xeon)."]}}